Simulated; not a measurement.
{"formula": "Co2RhTe6", "space_group": "C2/m", "property": "plasma frequency and Fermi velocity", "method": {"name": "r²SCAN", "program": "The DFT code and BoltzTraP2 26.3.1", "known_error": "In our tests on 28 metals, its plasma frequencies missed the measured ones by 13% in the median and were mostly too high, most of all in the magnets Fe and FeSn, at 1.7 and 2.6 times the measured."}, "notes": ["BoltzTraP2 interpolated the bands from 728 irreducible k-points. The sums over the Fermi surface are at 300 K, without spin–orbit coupling. The plasma frequency is Drude's, unscreened. All electrons are taken to have one mean free path λ, which isn't calculated. Correlations that make electrons heavier are left out."], "structure": {"cell": {"a": 19.51, "b": 3.896, "c": 5.399, "beta": 90.24}, "sites": [["Co", "4i", 0.3402, 0, 0.4898], ["Rh", "2a", 0, 0, 0], ["Te", "4i", 0.1224, 0, 0.7812], ["Te", "4i", 0.2163, 0, 0.2742], ["Te", "4i", 0.453, 0, 0.7118]], "relaxed_in": "r²SCAN", "starting_structure": "a guess, made by putting other elements into another crystal's structure, and relaxing or resizing it with learned potentials"}, "values": {"plasma_frequency_eV": 2.21, "rms_fermi_velocity_1e5_m_per_s": 4.16, "resistivity_times_mean_free_path_1e-16_ohm_m2": 46.6, "lowest_plasma_frequency_eV": 1.04, "highest_plasma_frequency_eV": 2.81, "resistivity_times_mean_free_path_along_best_axis_1e-16_ohm_m2": 31.8, "resistivity_times_mean_free_path_along_worst_axis_1e-16_ohm_m2": 172}, "ground_state": {"method": "r²SCAN", "program": "dft", "energy_above_hull_meV_per_atom": 14, "magnetic_order": "none"}, "notes_on_the_results": {"notes": ["The plasma frequency is 2.81 eV at 30° from [101], 2.40 along b and 1.04 at 29° from [10−1], with a root mean square of 2.21. On their own k-mesh, these sums have 0.25 states per eV and atom at the Fermi level.", "The resistivity times λ is 31.8 × 10⁻¹⁶ Ω m² at 29° from [101], 36.8 along b and 172 at 30° from [10−1], with a harmonic mean of 46.6."]}, "run_times": {"this_property": ["r²SCAN single point with band energies, 5 runs (9 atoms, 200 k-points): from 12 s (bands at 111 k-points) to 29 s (bands at 728 k-points) on 16 vCPUs (AMD EPYC), summing to 1.8 min.", "BoltzTraP2, band interpolation and Boltzmann transport, 3 runs (9 atoms): from 2 s (4 bands, 111 irreducible k-points) to 3 s (4 bands, 728 irreducible k-points) on 4 vCPUs (AMD EPYC), summing to 8 s.", "Together these used 29 vCPU-minutes."]}}